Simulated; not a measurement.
{"reaction": "GaH(CH3)2 + AlH3 → GaH2(CH3) + AlH2(CH3)", "what": "Exchange of ligands in the gas: CH3 on Ga changes places with H on the Al of AlH3.", "about": "One reaction of two uncharged molecules in the gas. The first is a precursor for atomic layer or chemical vapour deposition, a fragment of one or the product of its earlier exchanges, and the other a co-reactant, etchant, by-product or radical that it may meet. Such reactions run where doses overlap, and are only analogues of those on a surface. The reaction was listed by rule, so the same pair may react faster in another way, and its molecules may never have been made. Each is taken as a monomer, though some, such as BH3 and many of Al's, dimerise. Formulas show which atoms are joined, and no multiple bonds.", "method": {"program": "PySCF 2.15.1, in Gaussian basis sets with density fitting. Elements beyond Kr have scalar-relativistic core potentials, and lighter ones no relativity.", "search": "The learned potential OrbMol-v2 searched each molecule's shapes, conformers and spins. It sought the path from random guesses with the bonds half made, and by drawing the free molecules together, and followed each saddle down on both sides. Isomers of one complex are taken to interconvert freely.", "structures": "The lowest few forms of each molecule and the lowest path's saddles were relaxed in ωB97X-D3(BJ), in def2-TZVP with def2-SVP on C and H. So were that path's intermediates, and the reactants' complex and the deepest one where the potential binds them by over 34 kJ/mol, in one whole spin. That functional also gave the harmonic vibrations (by finite differences), the dipoles, the Mayer bond orders and the Hirshfeld charges, whose free atoms are spherical, spin-restricted Hartree–Fock ones.", "energies": "Single points on those structures in def2-TZVPD, with no counterpoise correction. ωB97M-V is the main method, and each molecule has the spin that is lowest in it. Open shells are unrestricted, and so is a singlet saddle, pair's complex or molecule with a partly filled d shell, where ωB97X-D3(BJ) finds that lower. Those states were tested for stability only in that functional, from which the others start. The d⁰ molecules of Cr, Ru and Os were tested too, unless a doubt says otherwise, but are taken as open shells only where all four functionals prefer that by 8 kJ/mol or more, since exact exchange favours it. Other singlet molecules are restricted and untested. r²SCAN has no exact exchange, and usually puts barriers too low. Spin–orbit coupling is left out, but for the levels of free O, OH and halogen atoms, which are from separate first-order PBE0 runs in our DFT code.", "CCSD(T)": "On restricted Hartree–Fock orbitals with a frozen core, in def2-TZVPP, plus MP2's change on going to def2-QZVPP. It isn't extrapolated to a complete basis. Transition metals' outer s and p shells, and the d shells of Ga to Br and In to I, are correlated in these valence bases with no counterpoise correction, which overbinds their saddles and complexes (by up to 26 kJ/mol, or 39%, in a few tests in MP2).", "thermal_terms": "Ideal gases at 1 bar, of rigid rotors with unscaled harmonic vibrations, each in one conformer. The entropy of modes under about 100 cm⁻¹ is damped by Grimme's formula. All the methods share these terms.", "rates": "Transition-state theory from the free reactants over each saddle, with Eckart's tunnelling. That is in series with their meeting, as hard spheres 5 Å across, and with the products' parting, by detailed balance with such a meeting (or for a single product, with its falling apart at kT/h). They're forward rates, in the limit of high pressure, with any complex in a steady state. An error of 10 kJ/mol changes one eightfold at 300 °C. The shared entropies' error can be tenfold too, and isn't in the spread."}, "known_errors": ["Against measurements on small molecules, ωB97M-V missed three of our five marks. Its reaction enthalpies are off by 7 kJ/mol on average (8%) in 27 cases with no transition metal, which passed, and by 20 (24%) in 14 with one, which missed. Its 16 rates of abstraction are off threefold on average, which passed. Its 12 other rates are off twentyfold, and their changes between like cases by 106%, which missed. The worst are its only two of transition metals: Ti(NMe2)4 with NH3 is ten million times too slow, for no known reason, and Fe(CO)4 with H2, which changes spin, 20,000 times too fast. Its 20 activation energies are off by 7 kJ/mol (42%), which missed. In that order CCSD(T), which lacks that Ti case, is off by 6%, 16%, elevenfold, eightfold and 21%. Four more cases have no calculated rate. Nearly all the rates are of silanes and germanes, and none is of Mo, W, Ru, Rh or Ir, nor of an exchange between centres, a silylation, an addition to an oxo or a transfer of O.", "In 47 random cases with a rate, most of them small, a separate search from other random starts gave one over ten times higher in 1 (2%), by 300,000 times, and over ten times lower in 2.", "DFT refines only the potential's lowest saddle for a stage, unless that fails. "], "molecules": {"GaH(CH3)2": {"spin": "singlet", "reacting_bonds": ["Ga–C 1.97 Å, order 1.03"], "charges_e": ["Ga +0.47"], "dipole_D": 0.68, "symmetry_number": 2}, "AlH3": {"spin": "singlet", "reacting_bonds": ["Al–H 1.59 Å, order 0.95"], "charges_e": ["Al +0.49"], "dipole_D": 0.0, "symmetry_number": 6}, "GaH2(CH3)": {"spin": "singlet", "reacting_bonds": ["Ga–H 1.57 Å, order 0.95"], "charges_e": ["Ga +0.43"], "dipole_D": 0.77, "symmetry_number": 2}, "AlH2(CH3)": {"spin": "singlet", "reacting_bonds": ["Al–C 1.95 Å, order 1.07"], "charges_e": ["Al +0.52"], "dipole_D": 0.82, "symmetry_number": 2}}, "reaction_enthalpy_at_298_K_kJ_mol": {"ωB97M-V": -12.5, "PW6B95-D3(BJ)": -12.0, "PBE0-D3(BJ)": -12.4, "r²SCAN-D4": -13.8, "CCSD(T)": -6.9, "range": "6.9 kJ/mol, 60% of their mean size", "signs": "agree"}, "of_which_zero_point_kJ_mol": 0.6, "reaction_entropy_at_298_K_J_mol_K": 20.7, "ωB97M-V_reaction_free_energy_at_1_bar_kJ_mol": {"100 °C": -20.2, "200 °C": -22.3, "300 °C": -24.4, "400 °C": -26.6}, "paths": [{"whole_spin": "singlet", "tries": 88, "path": "The lowest found. A lower one may exist.", "stages": [{"no_barrier": "On the potential the free reactants can fall together into an intermediate with both the old and the new bonds with no barrier. ωB97X-D3(BJ) single points at 21 places on that approach, from +1 to -130 kJ/mol over those molecules in their lowest spins, show none over 4 kJ/mol, though one between two of them wouldn't show, and that functional and basis tend to bind more than ωB97M-V does."}, {"saddle_between": "an intermediate with both the old and the new bonds and the products' complex, by descents in DFT", "imaginary_mode_cm-1": "205i", "enthalpy_over_the_free_reactants_at_298_K_kJ_mol": {"ωB97M-V": -55.5, "PW6B95-D3(BJ)": -62.6, "PBE0-D3(BJ)": -63.8, "r²SCAN-D4": -67.3, "CCSD(T)": -51.1, "range": "16.2 kJ/mol, 27% of their mean size", "signs": "agree"}, "of_which_zero_point_kJ_mol": 11.9, "entropy_at_298_K_J_mol_K": -152.2, "parting": ["Ga–C 3.15 Å, order 0.06", "Al–H 1.87 Å, order 0.29"], "forming": ["Ga–H 1.64 Å, order 0.64", "Al–C 1.97 Å, order 1.00"], "other_bonds_between_the_two": ["Ga–Al 2.80 Å, order 0.23"], "charge_on_the_first_reactants_atoms_e": 0.08, "structure_Å": "Ga 0.00 0.00 0.00; C 0.92 -2.79 1.15; H 0.77 -3.74 1.69; H 1.96 -2.78 0.80; H 0.81 -2.00 1.91; C 1.68 0.56 0.81; H 1.57 0.66 1.90; H 1.96 1.56 0.42; H 2.50 -0.14 0.60; H -1.39 0.70 0.08; Al -0.40 -2.75 -0.32; H 0.11 -1.16 -1.15; H -1.83 -2.18 0.16; H -0.28 -3.71 -1.57"}], "lowest_complexes_found": [{"what": "the products' complex", "enthalpy_over_the_free_reactants_at_298_K_kJ_mol": {"ωB97M-V": -133.1, "PW6B95-D3(BJ)": -141.2, "PBE0-D3(BJ)": -146.3, "r²SCAN-D4": -152.4, "range": "19.3 kJ/mol, 13% of their mean size", "signs": "agree"}, "entropy_at_298_K_J_mol_K": -150.6, "parting": ["Ga–C 3.91 Å, order 0.00", "Al–H 1.75 Å, order 0.48"], "forming": ["Ga–H 1.75 Å, order 0.46", "Al–C 1.95 Å, order 1.10"], "other_bonds_between_the_two": ["Ga–Al 2.58 Å, order 0.35", "Ga–H 1.75 Å, order 0.46"], "charge_on_the_first_reactants_atoms_e": -0.05}, {"what": "the reactants' complex", "enthalpy_over_the_free_reactants_at_298_K_kJ_mol": {"ωB97M-V": -120.5, "PW6B95-D3(BJ)": -129.4, "PBE0-D3(BJ)": -134.1, "r²SCAN-D4": -138.4, "range": "17.9 kJ/mol, 14% of their mean size", "signs": "agree"}, "entropy_at_298_K_J_mol_K": -155.7, "parting": ["Ga–C 1.96 Å, order 1.07", "Al–H 1.73 Å, order 0.52"], "forming": ["Ga–H 1.77 Å, order 0.41", "Al–C 3.83 Å, order 0.00"], "other_bonds_between_the_two": ["Ga–Al 2.59 Å, order 0.33", "H–Al 1.73 Å, order 0.52"], "charge_on_the_first_reactants_atoms_e": 0.06}, {"what": "an intermediate with both the old and the new bonds", "enthalpy_over_the_free_reactants_at_298_K_kJ_mol": {"ωB97M-V": -97.2, "PW6B95-D3(BJ)": -103.5, "PBE0-D3(BJ)": -109.0, "r²SCAN-D4": -115.3, "range": "18.1 kJ/mol, 17% of their mean size", "signs": "agree"}, "entropy_at_298_K_J_mol_K": -152.8, "parting": ["Ga–C 2.20 Å, order 0.50", "Al–H 1.73 Å, order 0.46"], "forming": ["Ga–H 1.73 Å, order 0.45", "Al–C 2.11 Å, order 0.64"], "other_bonds_between_the_two": ["Ga–Al 2.56 Å, order 0.30"], "charge_on_the_first_reactants_atoms_e": 0.08}]}], "rates": {"°C": [100, 200, 300, 400], "log10_rate_constant_cm3_per_molecule_and_s": {"ωB97M-V": [-9.3, -9.3, -9.4, -9.6], "PW6B95-D3(BJ)": [-9.3, -9.3, -9.3, -9.4], "PBE0-D3(BJ)": [-9.3, -9.3, -9.3, -9.3], "r²SCAN-D4": [-9.3, -9.3, -9.3, -9.3], "CCSD(T)": [-9.3, -9.3, -9.5, -9.8], "range": [0.0, 0.0, 0.2, 0.5]}, "ωB97M-V_log10_chance_per_collision": [0.0, 0.0, -0.1, -0.4], "ωB97M-V_limited_at_300_°C_by": "the reactants' meeting, so this is only a ceiling, and the need to line up can make the real rate far lower", "ωB97M-V_tunnelling_factor_at_the_highest_saddle": [1.0, 1.0, 1.0, 1.0]}, "doubts": ["Some of these results are doubtful; see the notes after them."], "notes_on_the_results": {"doubts": ["Its highest saddle lies below the free reactants in electronic energy, where transition-state theory overstates the rate."]}, "run_times": ["search over shapes, conformers and spins, with the learned potential OrbMol-v2, 4 runs (4 to 10 atoms): 13 to 23 s each on 4 vCPUs (AMD EPYC, Intel Xeon).", "ωB97X-D3(BJ) relaxations and vibrations, and single points in four functionals, in PySCF, 4 runs (4 to 10 atoms): 15 to 181 s each on 4 vCPUs (AMD EPYC, Intel Xeon).", "search for a reaction's path, with the learned potential OrbMol-v2 (14 atoms): 442 s on 16 vCPUs (AMD EPYC).", "ωB97X-D3(BJ) single points along a path, in PySCF (14 atoms): 105 s on 8 vCPUs (AMD EPYC).", "ωB97X-D3(BJ) saddle search and vibrations, and single points in four functionals, in PySCF (14 atoms): 651 s on 8 vCPUs (Intel Xeon).", "ωB97X-D3(BJ) relaxation of a complex, its vibrations, and single points in four functionals, in PySCF, 3 runs (14 atoms): 323 to 564 s each on 8 vCPUs (AMD EPYC).", "CCSD(T) in a triple-zeta basis, and MP2 in that and a quadruple-zeta one, in PySCF (14 atoms): 553 s on 16 vCPUs (AMD EPYC).", "CCSD(T) in a triple-zeta basis, and MP2 in that and a quadruple-zeta one, in PySCF (10 atoms): 109 s on 8 vCPUs (Intel Xeon).", "CCSD(T) in a triple-zeta basis, and MP2 in that and a quadruple-zeta one, in PySCF, 3 runs (4 to 7 atoms): 7 to 87 s each on 4 vCPUs (AMD EPYC)."]}